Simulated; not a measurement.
{"formula": "Sm2H4S", "space_group": "R-3m", "property": "orbital make-up of the electronic states", "method": {"name": "r²SCAN, with Löwdin's projections of the states", "program": "our DFT code", "known_error": "In our tests on 61 crystals, our DFT code and VASP agreed within 0.05 eV on a centre and 1 point on a share nine times in ten, but another choice of orbitals often changes a share by 10 to 60% of itself, and typically moves a centre by 0.1 eV, or by 0.3 for an early metal's d and 0.7 for a metal's p."}, "notes": ["Our DFT code projects the states on free atoms' orbitals, made orthogonal by Löwdin's method, and our own script averages over energy, so counts and shares are approximate.", "A shell's centre is the mean energy of the middle 80% of its filled states, over all its element's atoms, and its marks are the means around their 10% and 90% points. Its count includes its share of the bonds, so a formally empty shell has one too.", "Energies are from the valence-band top, and states are counted down to −12 eV, or −17 for Sm 5d and S 3p. A shell may have gaps between its marks, so its centre is a mean and needn't be a level. Weight in a distant band can pull a mark far out, and the centre too.", "The shares of the highest filled and the lowest empty state are means over any states that are degenerate with them. Those within 0.3 eV can differ, since a flatter band nearby can outweigh that state.", "The rest of the states lies in shells that aren't named, such as most elements' outer s, or in no orbital, as between the atoms. Most metals' empty p shells aren't projected on, so their neighbours' counts and shares take in part of that weight.", "The d shell of Sm is wide enough to take in part of the neighbours' states, so its weight in the filled states can be too high.", "The remaining notes are on the crystal's structure and ground state.", "Sm is calculated as trivalent, with its 4f electrons held in the core, so their moment and levels are left out. Its PAW file is pslibrary's, regenerated with an added f projector that was set by agreement with VASP.", "Sm's empty 4f level may really lie below the conduction band, and narrow the gap.", "The gap in r²SCAN is typically 20 to 30% too narrow, by our tests."], "values": {"filled_shells": {"Sm 5d": {"electrons_per_atom": 1.9, "centre_eV": -3.64, "lower_mark_eV": null, "upper_mark_eV": -2.4}, "H 1s": {"electrons_per_atom": 1.2, "centre_eV": -3.69, "lower_mark_eV": -5.6, "upper_mark_eV": -2.1}, "S 3p": {"electrons_per_atom": 4.7, "centre_eV": -3.32, "lower_mark_eV": -4.9, "upper_mark_eV": -2.4}}, "shares_within_0.3_eV_of_the_valence_band_top_percent": {"H 1s": 85, "Sm 5d": 9, "S 3p": 2, "the rest": 5}, "shares_within_0.3_eV_of_the_conduction_band_bottom_percent": {"Sm 5d": 91, "S 3p": 3, "H 1s": 1, "the rest": 4}, "shares_of_the_highest_filled_state_percent": {"H 1s": 95, "S 3p": 2, "Sm 5d": 1, "the rest": 3}, "shares_of_the_lowest_empty_state_percent": {"Sm 5d": 93, "S 3p": 3, "the rest": 4}}, "structure": {"cell": {"a": 3.825, "c": 21.312}, "sites": [["Sm", "6c", 0, 0, 0.2445], ["H", "6c", 0, 0, 0.137], ["H", "6c", 0, 0, 0.432], ["S", "3a", 0, 0, 0]], "relaxed_in": "r²SCAN", "starting_structure": "a guess, made by putting other elements into another crystal's structure, and relaxing or resizing it with learned potentials"}, "ground_state": {"method": "r²SCAN", "program": "our DFT code", "energy_above_hull_meV_per_atom": 0, "magnetic_order_without_4f_moments": "none"}, "notes_on_the_results": {"notes": ["Part of Sm 5d lies far down, among the s bands, which pull its lower mark down to −6.8 eV, so that isn't given as a value."]}, "run_times": {"this_property": ["Our DFT code, r²SCAN single point with density of states (7 atoms, 8×8×8 k-mesh, 17×17×17 k-mesh for the density of states): 8 s on 16 vCPUs (Intel Xeon)."]}}